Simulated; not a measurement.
{"reaction": "HfI4 + HCOOH → Hf(HCOO)I3 + HI", "what": "Protolysis in the gas: the HCOO of HCOOH takes the place of I on Hf, and that leaves with its H.", "abbreviations": {"HCOO": "formate"}, "about": "One reaction of two uncharged molecules in the gas. The first is a precursor for atomic layer or chemical vapour deposition, a fragment of one or the product of its earlier exchanges, and the other a co-reactant, etchant, by-product or radical that it may meet. Such reactions run where doses overlap, and are only analogues of those on a surface. The reaction was listed by rule, so the same pair may react faster in another way, and its molecules may never have been made. Each is taken as a monomer, though some, such as BH3 and many of Al's, dimerise. Formulas show which atoms are joined, and no multiple bonds.", "method": {"program": "PySCF 2.15.1, in Gaussian basis sets with density fitting. Elements beyond Kr have scalar-relativistic core potentials, and lighter ones no relativity.", "search": "The learned potential OrbMol-v2 searched each molecule's shapes, conformers and spins. It sought the path from random guesses with the bonds half made, and by drawing the free molecules together, and followed each saddle down on both sides. Isomers of one complex are taken to interconvert freely.", "structures": "The lowest few forms of each molecule and the lowest path's saddles were relaxed in ωB97X-D3(BJ), in def2-TZVP with def2-SVP on C and H. So were that path's intermediates, and the reactants' complex and the deepest one where the potential binds them by over 34 kJ/mol, in one whole spin. That functional also gave the harmonic vibrations (by finite differences), the dipoles, the Mayer bond orders and the Hirshfeld charges, whose free atoms are spherical, spin-restricted Hartree–Fock ones.", "energies": "Single points on those structures in def2-TZVPD, with no counterpoise correction. ωB97M-V is the main method, and each molecule has the spin that is lowest in it. Open shells are unrestricted, and so is a singlet saddle, pair's complex or molecule with a partly filled d shell, where ωB97X-D3(BJ) finds that lower. Those states were tested for stability only in that functional, from which the others start. The d⁰ molecules of Cr, Ru and Os were tested too, unless a doubt says otherwise, but are taken as open shells only where all four functionals prefer that by 8 kJ/mol or more, since exact exchange favours it. Other singlet molecules are restricted and untested. r²SCAN has no exact exchange, and usually puts barriers too low. Spin–orbit coupling is left out, but for the levels of free O, OH and halogen atoms, which are from separate first-order PBE0 runs in our DFT code.", "CCSD(T)": "On restricted Hartree–Fock orbitals with a frozen core, in def2-TZVPP, plus MP2's change on going to def2-QZVPP. It isn't extrapolated to a complete basis. Transition metals' outer s and p shells, and the d shells of Ga to Br and In to I, are correlated in these valence bases with no counterpoise correction, which overbinds their saddles and complexes (by up to 26 kJ/mol, or 39%, in a few tests in MP2).", "thermal_terms": "Ideal gases at 1 bar, of rigid rotors with unscaled harmonic vibrations, each in one conformer. The entropy of modes under about 100 cm⁻¹ is damped by Grimme's formula. All the methods share these terms.", "rates": "Transition-state theory from the free reactants over each saddle, with Eckart's tunnelling. That is in series with their meeting, as hard spheres 5 Å across, and with the products' parting, by detailed balance with such a meeting (or for a single product, with its falling apart at kT/h). They're forward rates, in the limit of high pressure, with any complex in a steady state. An error of 10 kJ/mol changes one eightfold at 300 °C. The shared entropies' error can be tenfold too, and isn't in the spread."}, "known_errors": ["Against measurements on small molecules, ωB97M-V missed three of our five marks. Its reaction enthalpies are off by 7 kJ/mol on average (8%) in 27 cases with no transition metal, which passed, and by 20 (24%) in 14 with one, which missed. Its 16 rates of abstraction are off threefold on average, which passed. Its 12 other rates are off twentyfold, and their changes between like cases by 106%, which missed. The worst are its only two of transition metals: Ti(NMe2)4 with NH3 is ten million times too slow, for no known reason, and Fe(CO)4 with H2, which changes spin, 20,000 times too fast. Its 20 activation energies are off by 7 kJ/mol (42%), which missed. In that order CCSD(T), which lacks that Ti case, is off by 6%, 16%, elevenfold, eightfold and 21%. Four more cases have no calculated rate. Nearly all the rates are of silanes and germanes, and none is of Mo, W, Ru, Rh or Ir, nor of an exchange between centres, a silylation, an addition to an oxo or a transfer of O.", "In 47 random cases with a rate, most of them small, a separate search from other random starts gave one over ten times higher in 1 (2%), by 300,000 times, and over ten times lower in 2.", "DFT refines only the potential's lowest saddle for a stage, unless that fails. "], "molecules": {"HfI4": {"spin": "singlet", "reacting_bonds": ["Hf–I 2.64 Å, order 1.26"], "charges_e": ["Hf +0.39"], "dipole_D": 0.0, "symmetry_number": 12}, "HCOOH": {"spin": "singlet", "reacting_bonds": ["H–O 0.97 Å, order 0.95"], "dipole_D": 1.52, "symmetry_number": 1}, "Hf(HCOO)I3": {"spin": "singlet", "reacting_bonds": ["Hf–O 2.16 Å, order 0.63; summed over that group's 2 donor atoms, 1.14"], "charges_e": ["Hf +0.52"], "dipole_D": 2.91, "symmetry_number": 1}, "HI": {"spin": "singlet", "reacting_bonds": ["H–I 1.61 Å, order 0.99"], "dipole_D": 0.51, "symmetry_number": 1}}, "reaction_enthalpy_at_298_K_kJ_mol": {"ωB97M-V": -18.9, "PW6B95-D3(BJ)": -6.5, "PBE0-D3(BJ)": -2.0, "r²SCAN-D4": -13.4, "CCSD(T)": -14.6, "range": "16.9 kJ/mol, 153% of their mean size", "signs": "too near zero to tell"}, "of_which_zero_point_kJ_mol": -13.7, "reaction_entropy_at_298_K_J_mol_K": -1.1, "ωB97M-V_reaction_free_energy_at_1_bar_kJ_mol": {"100 °C": -18.4, "200 °C": -18.5, "300 °C": -18.7, "400 °C": -19.1}, "paths": [{"whole_spin": "singlet", "tries": 192, "path": "The lowest that one search found. A lower one may exist.", "another_search": "Those tries were in two searches, and the other's path is 6.1 powers of ten slower at 300 °C in ωB97M-V.", "stages": [{"no_barrier": "On the potential the free products can fall together into the reactants' complex with no barrier. ωB97X-D3(BJ) single points at 20 places on that approach, from +37 to -94 kJ/mol over those molecules in their lowest spins, show none over 4 kJ/mol, though one between two of them wouldn't show, and that functional and basis tend to bind more than ωB97M-V does."}], "lowest_complexes_found": [{"what": "the reactants' complex", "enthalpy_over_the_free_reactants_at_298_K_kJ_mol": {"ωB97M-V": -69.3, "PW6B95-D3(BJ)": -63.9, "PBE0-D3(BJ)": -66.0, "r²SCAN-D4": -65.0, "range": "5.4 kJ/mol, 8% of their mean size", "signs": "agree"}, "entropy_at_298_K_J_mol_K": -149.1, "parting": ["Hf–I 2.73 Å, order 0.94", "H–O 0.99 Å, order 0.87"], "forming": ["Hf–O 2.25 Å, order 0.35", "H–I 2.43 Å, order 0.17"], "charge_on_the_first_reactants_atoms_e": -0.19}]}], "rates": {"caution": "Some of these results are doubtful; see the notes after them.", "no_saddle": "The methods enter only by the reaction's free energy, so their agreement says nothing of the rate's error.", "°C": [100, 200, 300, 400], "log10_rate_constant_cm3_per_molecule_and_s": {"ωB97M-V": [-9.5, -9.4, -9.4, -9.4], "PW6B95-D3(BJ)": [-9.6, -9.5, -9.5, -9.5], "PBE0-D3(BJ)": [-9.8, -9.7, -9.7, -9.7], "r²SCAN-D4": [-9.5, -9.4, -9.4, -9.4], "CCSD(T)": [-9.5, -9.4, -9.4, -9.4], "range": [0.3, 0.3, 0.3, 0.3]}, "ωB97M-V_log10_chance_per_collision": [0.0, 0.0, 0.0, 0.0], "ωB97M-V_limited_at_300_°C_by": "the reactants' meeting, so this is only a ceiling, and the need to line up can make the real rate far lower", "notes_on_the_results": {"caution": ["The other search's path has a saddle, whose enthalpy in ωB97M-V is +13 kJ/mol over the free reactants, and gives a log10 rate constant of -15.5 at 300 °C. The path here may go through as narrow a pass, whose entropy its ceiling leaves out, so the real rate may be as low as that."]}}, "doubts": ["Some of these results are doubtful; see the notes after them."], "notes_on_the_results": {"doubts": ["The other search's path has a saddle, whose enthalpy in ωB97M-V is +13 kJ/mol over the free reactants, and gives a log10 rate constant of -15.5 at 300 °C. The path here may go through as narrow a pass, whose entropy its ceiling leaves out, so the real rate may be as low as that."]}, "run_times": ["search over shapes, conformers and spins, with the learned potential OrbMol-v2, 4 runs (2 to 8 atoms): 7 to 33 s each on 4 vCPUs (AMD EPYC, Intel Xeon).", "ωB97X-D3(BJ) relaxations and vibrations, and single points in four functionals, in PySCF, 2 runs (5 to 8 atoms): 308 to 2,058 s each on 8 vCPUs (AMD EPYC).", "ωB97X-D3(BJ) relaxations and vibrations, and single points in four functionals, in PySCF, 2 runs (2 to 5 atoms): 11 to 63 s each on 4 vCPUs (AMD EPYC).", "search for a reaction's path, with the learned potential OrbMol-v2, 2 runs (10 atoms): 206 to 386 s each on 16 vCPUs (AMD EPYC).", "ωB97X-D3(BJ) saddle search and vibrations, and single points in four functionals, in PySCF (10 atoms): 5,090 s on 16 vCPUs (Intel Xeon).", "ωB97X-D3(BJ) relaxation of a complex, its vibrations, and single points in four functionals, in PySCF, 2 runs (10 atoms): 868 to 1,345 s each on 16 vCPUs (AMD EPYC).", "CCSD(T) in a triple-zeta basis, and MP2 in that and a quadruple-zeta one, in PySCF, 2 runs (8 to 10 atoms): 1,887 to 7,961 s each on 32 vCPUs (AMD EPYC).", "ωB97X-D3(BJ) single points along a path, in PySCF (10 atoms): 699 s on 16 vCPUs (AMD EPYC).", "CCSD(T) in a triple-zeta basis, and MP2 in that and a quadruple-zeta one, in PySCF (5 atoms): 1,367 s on 16 vCPUs (AMD EPYC).", "CCSD(T) in a triple-zeta basis, and MP2 in that and a quadruple-zeta one, in PySCF, 2 runs (2 to 5 atoms): 5 to 26 s each on 4 vCPUs (AMD EPYC)."]}